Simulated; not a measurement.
{"formula": "CaCu3Al2", "space_group": "Cmmm", "property": "orbital make-up of the electronic states", "method": {"name": "r²SCAN, with Löwdin's projections of the states", "program": "our DFT code", "known_error": "In our tests on 61 crystals, our DFT code and VASP agreed within 0.05 eV on a centre and 1 point on a share nine times in ten, but another choice of orbitals often changes a share by 10 to 60% of itself, and typically moves a centre by 0.1 eV, or by 0.3 for an early metal's d and 0.7 for a metal's p."}, "notes": ["Our DFT code projects the states on free atoms' orbitals, made orthogonal by Löwdin's method, and our own script averages over energy, so counts and shares are approximate.", "A shell's centre is the mean energy of the middle 80% of its filled states, over all its element's atoms, and its marks are the means around their 10% and 90% points. Its count includes its share of the bonds, so a formally empty shell has one too.", "Energies are from the Fermi level, and states are counted down to −12 eV, or −17 for Al 3p. A shell may have gaps between its marks, so its centre is a mean and needn't be a level. Weight in a distant band can pull a mark far out, and the centre too.", "Densities of states are of both spins, and are converged to about 5%, except beside narrow peaks and in dips. Those at the Fermi level are averaged over about 0.1 eV, so beside a steep edge they take in its tail.", "The rest of the states lies in shells that aren't named, such as most elements' outer s, or in no orbital, as between the atoms. Most metals' empty p shells aren't projected on, so their neighbours' counts and shares take in part of that weight.", "The empty d shell of Ca is projected on for the shares, and not for the counts.", "The d shell of Ca is wide enough to take in part of the neighbours' states, so its weight at the Fermi level can be too high."], "caution": "The crystal's structure or ground state is in some doubt; see the notes after the results.", "structure": {"cell": {"a": 5.261, "b": 8.933, "c": 4.099}, "sites": [["Ca", "2a", 0, 0, 0], ["Cu", "2c", 0.5, 0, 0.5], ["Cu", "4i", 0, 0.335, 0], ["Al", "4f", 0.25, 0.25, 0.5]], "relaxed_in": "r²SCAN", "starting_structure": "a guess, made by putting other elements into another crystal's structure, and relaxing or resizing it with learned potentials"}, "values": {"filled_shells": {"Cu 3d": {"electrons_per_atom": 9.8, "centre_eV": -3.33, "lower_mark_eV": -4.2, "upper_mark_eV": -2.4}, "Al 3p": {"electrons_per_atom": 2.9, "centre_eV": -3.06, "lower_mark_eV": -6.7, "upper_mark_eV": -0.4}}, "states_at_the_fermi_level_per_eV_per_atom": 0.37, "mean_states_per_eV_per_atom_in_ranges_from_the_fermi_level": {"−1.5 to 0 eV": 0.43, "−0.3 to 0 eV": 0.4, "0 to 0.3 eV": 0.4, "0 to 1.5 eV": 0.29}, "shares_at_the_fermi_level_percent": {"Al 3p": 41, "Ca 3d": 21, "Cu 3d": 14, "the rest": 25}, "states_at_the_fermi_level_per_eV_per_atom_of_its_element": {"Ca 3d": 0.46, "Cu 3d": 0.1, "Al 3p": 0.46}}, "ground_state": {"method": "r²SCAN", "program": "our DFT code", "energy_above_hull_meV_per_atom": 12, "magnetic_order": "none"}, "notes_on_the_results": {"notes": ["Within 1.5 eV of the Fermi level the density of states, per eV and atom and averaged over about 0.1 eV, is highest (0.50) at −0.85 eV. Within 1.5 eV of the Fermi level it is lowest (0.19) at the upper end of that range.", "The remaining notes are on the crystal's structure and ground state.", "Learned potentials relaxed some other structures of this formula and put them higher, and DFT didn't calculate them, so one may still be lower."]}, "run_times": {"this_property": ["Our DFT code, r²SCAN single point with density of states, 2 runs (6 atoms, 576 k-points, 3,600-point k-mesh for the density of states): 14 to 15 s each on 16 vCPUs (AMD EPYC).", "Of these, the runs added for the analysis of the shells (methods run: r²SCAN) used 4.0 vCPU-minutes.", "Of these, the runs added for the analysis of the Fermi level (methods run: r²SCAN) used 3.7 vCPU-minutes.", "A calculation may also rest on runs that weren't added for it."]}}